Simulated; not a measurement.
{"material": "amorphous Mg₅₅Si₃₆Ti₉ oxide", "family": "silicate, aluminate and oxynitride glasses", "design": {"Al": 0, "Mg": 55, "Sr": 0, "La": 0, "Y": 0, "Sc": 0, "Ta": 0, "Ti": 9, "nitrogen": 0}, "nominal_atomic_percent": {"Mg": 22.45, "Si": 14.69, "Ti": 3.67, "O": 59.18}, "method": "One small cell of this glass, which a learned potential quenched from the melt. r²SCAN in the DFT code relaxed the atoms without spin, in a cell whose volume the potential had set, and HSE06 was run on the result. A gap lies between a cell's highest filled and lowest empty levels at Γ, so tail and defect states count. The formation energy is from the elements' crystals and O₂ and N₂ molecules, with no correction. The quench is many orders of magnitude faster than any real melt's, and the glass has no hydrogen or pores, so a deposited film may be denser or lighter. This composition may crystallise or unmix when it is really melted.", "check_against_measurements": "None of these values has been checked against measurements.", "atoms_in_the_cell": {"Mg": 18, "O": 46, "Si": 11, "Ti": 3}, "shows_crystalline_order": false, "formation_energy_ev_per_atom": -2.962, "r2scan_gap_ev": 3.936, "hse06_gap_ev": 5.275, "relaxation": {"converged": true, "steps": 7, "energy_change_ev": -0.126, "largest_force_left_ev_per_angstrom": 0.027}, "structure_from_the_learned_potential": {"cubic_cell_side_angstrom": 9.843, "positions_angstrom": {"Mg": [[3.047, 4.869, 4.547], [7.609, 7.948, 2.872], [4.863, 6.304, 1.486], [2.762, 1.384, 8.162], [5.396, 9.191, 8.145], [6.872, 4.015, 9.542], [0.215, 8.994, 4.842], [9.787, 8.966, 8.721], [4.497, 6.036, 7.454], [1.501, 1.924, 3.538], [1.555, 7.172, 7.004], [6.689, 0.641, 0.776], [2.131, 7.729, 2.841], [5.416, 2.949, 2.673], [9.832, 5.585, 9.731], [6.566, 4.444, 5.309], [8.892, 4.396, 7.31], [0.033, 2.264, 9.363]], "O": [[2.118, 8.495, 5.333], [5.666, 1.714, 6.039], [6.651, 3.662, 7.454], [1.758, 3.035, 9.006], [6.825, 7.615, 7.696], [5.043, 1.06, 1.875], [3.217, 2.791, 6.713], [8.169, 8.19, 4.677], [1.512, 3.983, 3.675], [5.974, 6.989, 3.047], [3.251, 7.503, 1.188], [3.756, 0.013, 7.049], [8.164, 5.525, 5.934], [3.256, 9.82, 9.836], [2.784, 5.604, 6.371], [3.4, 1.035, 4.726], [4.727, 8.581, 4.899], [0.689, 5.525, 7.89], [0.631, 0.938, 7.78], [7.146, 2.771, 1.29], [0.457, 1.085, 5.078], [0.725, 9.44, 2.808], [8.24, 1.759, 6.617], [2.523, 1.984, 1.778], [4.508, 3.457, 4.494], [5.459, 6.117, 5.573], [9.384, 1.984, 2.545], [1.464, 4.878, 1.143], [6.318, 5.936, 9.805], [3.469, 4.865, 8.792], [6.332, 8.61, 0.145], [4.42, 4.354, 1.604], [7.906, 9.695, 2.201], [4.069, 2.299, 9.622], [8.682, 7.273, 9.625], [7.169, 3.334, 3.755], [9.034, 4.526, 2.302], [6.494, 1.068, 8.502], [1.621, 7.999, 8.875], [0.506, 3.28, 6.584], [4.146, 7.654, 8.495], [9.585, 0.513, 0.363], [0.665, 6.515, 3.104], [3.569, 6.523, 3.671], [9.601, 8.075, 6.824], [8.802, 3.916, 9.21]], "Si": [[0.037, 1.722, 6.473], [3.724, 1.236, 0.987], [3.452, 9.398, 5.532], [6.747, 2.03, 7.231], [3.049, 8.165, 9.577], [7.073, 7.321, 9.347], [9.405, 0.385, 1.972], [4.954, 7.058, 4.325], [4.201, 2.248, 5.545], [0.753, 4.989, 2.646], [8.182, 3.15, 2.516]], "Ti": [[2.035, 4.275, 7.519], [8.057, 7.297, 6.229], [3.066, 3.87, 0.442]]}}, "structure_relaxed_by_dft": {"cubic_cell_side_angstrom": 9.843, "positions_angstrom": {"Mg": [[3.006, 4.812, 4.57], [7.317, 8.208, 2.999], [4.884, 6.309, 1.43], [2.774, 1.393, 8.14], [5.383, 9.193, 8.175], [6.883, 4.019, 9.538], [0.212, 9.013, 4.817], [9.827, 8.958, 8.734], [4.476, 6.025, 7.444], [1.492, 1.906, 3.499], [1.557, 7.139, 6.994], [6.685, 0.69, 0.744], [2.134, 7.684, 2.868], [5.424, 2.947, 2.668], [9.821, 5.563, 9.767], [6.624, 4.466, 5.317], [8.888, 4.413, 7.326], [0.043, 2.265, 9.375]], "O": [[2.121, 8.492, 5.282], [5.668, 1.695, 6.019], [6.716, 3.637, 7.402], [1.757, 3.052, 8.992], [6.849, 7.726, 7.696], [5.051, 1.062, 1.863], [3.227, 2.778, 6.682], [8.131, 8.274, 4.707], [1.494, 3.934, 3.674], [5.917, 6.948, 3.064], [3.257, 7.503, 1.206], [3.762, 9.822, 7.05], [8.166, 5.6, 5.986], [3.306, 9.813, 9.816], [2.778, 5.591, 6.389], [3.418, 1.001, 4.708], [4.729, 8.519, 4.924], [0.707, 5.503, 7.915], [0.67, 0.934, 7.778], [7.135, 2.785, 1.297], [0.489, 1.098, 5.077], [0.695, 9.445, 2.804], [8.253, 1.664, 6.642], [2.518, 1.942, 1.774], [4.487, 3.427, 4.454], [5.431, 6.056, 5.587], [9.405, 2.005, 2.52], [1.477, 4.879, 1.158], [6.352, 5.952, 9.756], [3.464, 4.887, 8.79], [6.358, 8.609, 0.198], [4.441, 4.354, 1.57], [7.874, 9.795, 2.198], [4.067, 2.314, 9.615], [8.708, 7.272, 9.566], [7.187, 3.35, 3.763], [9.036, 4.532, 2.278], [6.461, 1.081, 8.5], [1.65, 7.983, 8.865], [0.474, 3.278, 6.601], [4.189, 7.625, 8.534], [9.581, 0.504, 0.359], [0.694, 6.476, 3.158], [3.518, 6.467, 3.715], [9.641, 8.084, 6.806], [8.801, 3.911, 9.214]], "Si": [[0.05, 1.706, 6.478], [3.728, 1.244, 0.974], [3.458, 9.377, 5.529], [6.757, 2.003, 7.204], [3.072, 8.155, 9.585], [7.101, 7.354, 9.337], [9.396, 0.402, 1.966], [4.903, 6.986, 4.347], [4.205, 2.231, 5.516], [0.756, 4.967, 2.659], [8.187, 3.161, 2.508]], "Ti": [[1.987, 4.26, 7.522], [8.076, 7.368, 6.25], [3.07, 3.902, 0.418]]}}, "run_times": ["a learned potential's quench at 7 K/ps in LAMMPS, 4 melts to a run, 4 runs (399 to 402 atoms): 4,140 to 4,355 s each on 4 vCPUs (AMD EPYC).", "a learned potential's quench of 6 small cells in LAMMPS (81 atoms): 371 s on 4 vCPUs (AMD EPYC).", "r²SCAN relaxation, 6 runs (78 to 81 atoms): 35 to 51 s each on 16 vCPUs (Intel Xeon).", "r²SCAN single point, 6 runs (78 to 81 atoms): 6 to 14 s each on 16 vCPUs (Intel Xeon).", "HSE06 single point, 6 runs (78 to 81 atoms): 21 to 29 s each on 16 vCPUs (Intel Xeon)."]}